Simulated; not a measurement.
{"material": "I4₁/amd YSi₂(001) on Pnma La₂S₃(100)", "family": "metals on semiconductors and insulators", "design": {"substrate": "La2S3", "film": "YSi2", "fit": 1}, "method": "Our DFT code. r²SCAN+rVV10 with PAW at 480 eV and a dipole correction, on two stoichiometric slabs that meet at one interface, in vacuum. A metal's slab is about 12 Å thick, and another's about 18 to 22 Å, or less in the densest crystals. The learned potential PET-MAD, with D3, thins the strained film, relaxes each slab's far face, and searches the placings of a few stored endings. It moves a magnetic metal, and some other magnets, only as a whole, and those thin as a usual metal does. For up to three pairs of endings, DFT then relaxes up to 6 Å on each side of the interface, with the rest of the film rigid, and the same atoms of each slab alone. The values are those of the pair with the highest work of separation less the cost of its two cuts, which is the potential's less what the bare slabs gain in DFT. Band edges are the unstrained bulk crystals' in HSE06, plus spin–orbit shifts from r²SCAN in VASP where an element is as heavy as Cu (in a magnet, only with Se, Br, Te or I). They are lined up by the atoms' potentials in each slab's middle, and followed to the interface along any field there. Where a metal's carriers enter r²SCAN's own bands, they are read just behind the relaxed atoms. The crystals were relaxed once beforehand in VASP's r²SCAN+rVV10, and PET-MAD ranked their faces.", "check_against_measurements": {"summary": "The barriers were compared with published measurements on 249 pairs, whatever face was measured and with a pair's two barriers related by its measured gap, and were 0.45 eV off for electrons and 0.53 for holes (root mean square), with the largest misses on wide gaps. Their differences between two substrates under one metal beat predicting none, though for electrons only narrowly without the gaps of over 5 eV, but those between two metals on one substrate didn't: they were 0.44 eV off against 0.38, though 70% of those measured at 0.2 eV or more had the right sign. The works were compared with those of 62 pairs, mostly from liquid drops on ceramics or glass and then raised by 28% (the median by which the solid metals' calculated surface energies exceed their liquids' measured surface tensions), and were 0.76 J/m² too high on average, most of all on nitrides, SiC and diamond, and their differences were worse than predicting none (1.04 against 0.54 J/m²). The dipole is unchecked. Where two metals' barriers were calculated to differ by 0.65 eV or more, the measured difference was typically a third of that, so a ranking of metals is the calculation's, and may not hold in real contacts. The 25 electron barriers that were calculated at 0.6 eV or less, with 1.5 eV or more for holes, were 0.5 eV too low on average. About a fifth of the library was added after this comparison: most of its magnets, ordered alloys and semimetals, every crystal of over 24 atoms, and those with Pr, Nd or a noble gas. Eleven electron barriers with those metals, seven of them Cr's, were then 0.77 eV off, or 0.43 without Cr on BN, which was 2.2 eV too low. Three more were stopped unfinished.", "properties": {"electron barrier": {"bar": "missed, with an error in a change of substrate of 0.63 eV, against a bar of 0.40 and 1.31 for predicting no change", "least_change_taken_as_resolved": "0.65 eV"}, "hole barrier": {"bar": "missed, with an error in a change of substrate of 0.80 eV, against a bar of 0.40 and 1.71 for predicting no change", "least_change_taken_as_resolved": "0.8 eV"}}, "failed": {"a barrier's change between two metals on one substrate": "an error of 0.44 eV, against a bar of 0.40 and 0.38 for predicting no change", "work of separation": "an error in a change of 1.04 J/m², against a bar of 0.45 and 0.54 for predicting no change"}}, "known_limit": "Against measurements of liquid metals on crystals with a gap, this method's works of separation did worse than predicting no change. They are those of ideal, clean faces, and can be many times the measured ones, above all on diamond, SiC and nitrides.", "no_result": "The band edges of bulk La₂S₃ couldn't be calculated, so no DFT was run on the interface. The electrons did not reach self-consistency.", "run_times": ["structure search with the learned potential PET-MAD and D3 (108 atoms): 148 s on 16 vCPUs (Intel Xeon).", "r²SCAN+rVV10 potentials and edges of a bulk crystal in our DFT code (20 atoms): 9 s on 16 vCPUs (AMD EPYC).", "HSE06 band edges of a bulk crystal in our DFT code (20 atoms): 6 s on 60 vCPUs (AMD EPYC).", "a step, with no result: 318 s on 16 vCPUs (AMD EPYC)."]}